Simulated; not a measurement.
{"reaction": "Ir(EtCp) + CH4 → IrH(EtCp)(CH3)", "what": "Oxidative addition in the gas: the metal inserts into the C–H bond of CH4.", "abbreviations": {"EtCp": "ethylcyclopentadienyl, C7H9"}, "about": "One reaction of two uncharged molecules in the gas. The first is a precursor for atomic layer or chemical vapour deposition, a fragment of one or the product of its earlier exchanges, and the other a co-reactant, etchant, by-product or radical that it may meet. Such reactions run where doses overlap, and are only analogues of those on a surface. The reaction was listed by rule, so the same pair may react faster in another way, and its molecules may never have been made. Each is taken as a monomer, though some, such as BH3 and many of Al's, dimerise. Formulas show which atoms are joined, and no multiple bonds.", "method": {"program": "PySCF 2.15.1, in Gaussian basis sets with density fitting. Elements beyond Kr have scalar-relativistic core potentials, and lighter ones no relativity.", "search": "The learned potential OrbMol-v2 searched each molecule's shapes, conformers and spins. It sought the path from random guesses with the bonds half made, and by drawing the free molecules together, and followed each saddle down on both sides. Isomers of one complex are taken to interconvert freely.", "structures": "The lowest few forms of each molecule and the lowest path's saddles were relaxed in ωB97X-D3(BJ), in def2-TZVP with def2-SVP on C and H. So were that path's intermediates, and the reactants' complex and the deepest one where the potential binds them by over 34 kJ/mol, in one whole spin. That functional also gave the harmonic vibrations (by finite differences), the dipoles, the Mayer bond orders and the Hirshfeld charges, whose free atoms are spherical, spin-restricted Hartree–Fock ones.", "energies": "Single points on those structures in def2-TZVPD, with no counterpoise correction. ωB97M-V is the main method, and each molecule has the spin that is lowest in it. Open shells are unrestricted, and so is a singlet saddle, pair's complex or molecule with a partly filled d shell, where ωB97X-D3(BJ) finds that lower. Those states were tested for stability only in that functional, from which the others start. The d⁰ molecules of Cr, Ru and Os were tested too, unless a doubt says otherwise, but are taken as open shells only where all four functionals prefer that by 8 kJ/mol or more, since exact exchange favours it. Other singlet molecules are restricted and untested. r²SCAN has no exact exchange, and usually puts barriers too low. Spin–orbit coupling is left out, but for the levels of free O, OH and halogen atoms, which are from separate first-order PBE0 runs in our DFT code.", "CCSD(T)": "On restricted Hartree–Fock orbitals with a frozen core, in def2-TZVPP, plus MP2's change on going to def2-QZVPP. It isn't extrapolated to a complete basis. Transition metals' outer s and p shells, and the d shells of Ga to Br and In to I, are correlated in these valence bases with no counterpoise correction, which overbinds their saddles and complexes (by up to 26 kJ/mol, or 39%, in a few tests in MP2).", "thermal_terms": "Ideal gases at 1 bar, of rigid rotors with unscaled harmonic vibrations, each in one conformer. The entropy of modes under about 100 cm⁻¹ is damped by Grimme's formula. All the methods share these terms.", "rates": "Transition-state theory from the free reactants over each saddle, with Eckart's tunnelling. That is in series with their meeting, as hard spheres 5 Å across, and with the products' parting, by detailed balance with such a meeting (or for a single product, with its falling apart at kT/h). They're forward rates, in the limit of high pressure, with any complex in a steady state. An error of 10 kJ/mol changes one eightfold at 300 °C. The shared entropies' error can be tenfold too, and isn't in the spread."}, "known_errors": ["Against measurements on small molecules, ωB97M-V missed three of our five marks. Its reaction enthalpies are off by 7 kJ/mol on average (8%) in 27 cases with no transition metal, which passed, and by 20 (24%) in 14 with one, which missed. Its 16 rates of abstraction are off threefold on average, which passed. Its 12 other rates are off twentyfold, and their changes between like cases by 106%, which missed. The worst are its only two of transition metals: Ti(NMe2)4 with NH3 is ten million times too slow, for no known reason, and Fe(CO)4 with H2, which changes spin, 20,000 times too fast. Its 20 activation energies are off by 7 kJ/mol (42%), which missed. In that order CCSD(T), which lacks that Ti case, is off by 6%, 16%, elevenfold, eightfold and 21%. Four more cases have no calculated rate. Nearly all the rates are of silanes and germanes, and none is of Mo, W, Ru, Rh or Ir, nor of an exchange between centres, a silylation, an addition to an oxo or a transfer of O.", "In 47 random cases with a rate, most of them small, a separate search from other random starts gave one over ten times higher in 1 (2%), by 300,000 times, and over ten times lower in 2.", "DFT refines only the potential's lowest saddle for a stage, unless that fails. "], "molecules": {"Ir(EtCp)": {"spin": "triplet", "other_spins_over_it_kJ_mol": {"singlet": {"ωB97M-V": 31.9, "PW6B95-D3(BJ)": 19.2, "PBE0-D3(BJ)": 24.8, "r²SCAN-D4": 25.7}}, "charges_e": ["Ir +0.04"], "dipole_D": 0.47, "symmetry_number": 1}, "CH4": {"spin": "singlet", "reacting_bonds": ["C–H 1.10 Å, order 1.00"], "dipole_D": 0.0, "symmetry_number": 12}, "IrH(EtCp)(CH3)": {"spin": "singlet", "reacting_bonds": ["Ir–C 2.05 Å, order 0.97", "Ir–H 1.61 Å, order 0.95"], "charges_e": ["Ir +0.14"], "dipole_D": 3.12, "symmetry_number": 1}}, "the_parted_bond_in_the_product": "C–H 2.48 Å, order 0.03", "reaction_enthalpy_at_298_K_kJ_mol": {"ωB97M-V": -213.6, "PW6B95-D3(BJ)": -209.4, "PBE0-D3(BJ)": -216.4, "r²SCAN-D4": -218.7, "CCSD(T)": -233.7, "range": "24.3 kJ/mol, 11% of their mean size", "signs": "agree"}, "of_which_zero_point_kJ_mol": 2.0, "reaction_entropy_at_298_K_J_mol_K": -157.3, "ωB97M-V_reaction_free_energy_at_1_bar_kJ_mol": {"100 °C": -154.7, "200 °C": -138.8, "300 °C": -123.2, "400 °C": -107.8}, "paths": [{"whole_spin": "singlet", "tries": 104, "path": "The lowest found. A lower one may exist.", "stages": [{"no_barrier": "On the potential the free reactants can fall together into an intermediate with both the old and the new bonds with no barrier. ωB97X-D3(BJ) single points at 23 places on that approach, from +46 to -29 kJ/mol over those molecules in their lowest spins, show none over 4 kJ/mol, though one between two of them wouldn't show, and that functional and basis tend to bind more than ωB97M-V does."}, {"saddle_between": "an intermediate with both the old and the new bonds and the product, by descents in DFT", "imaginary_mode_cm-1": "370i", "enthalpy_over_the_free_reactants_at_298_K_kJ_mol": {"ωB97M-V": -50.6, "PW6B95-D3(BJ)": -52.7, "PBE0-D3(BJ)": -57.2, "r²SCAN-D4": -55.3, "CCSD(T)": -73.1, "range": "22.5 kJ/mol, 39% of their mean size", "signs": "agree"}, "of_which_zero_point_kJ_mol": -0.6, "entropy_at_298_K_J_mol_K": -155.1, "parting": ["C–H 1.24 Å, order 0.62"], "forming": ["Ir–C 2.18 Å, order 0.44", "Ir–H 1.74 Å, order 0.42"], "other_bonds_between_the_two": ["Ir–H 2.15 Å, order 0.14"], "charge_on_the_first_reactants_atoms_e": -0.1, "structure_Å": "Ir 0.00 0.00 0.00; C -3.18 1.38 1.18; H -3.09 0.87 0.21; H -3.46 0.63 1.93; H -4.00 2.11 1.11; C -1.87 2.08 1.55; H -1.98 2.57 2.54; H -1.65 2.89 0.83; C -0.67 1.17 1.62; C 0.71 1.67 1.81; H 1.01 2.72 1.70; C 1.53 0.59 1.98; H 2.62 0.60 2.04; C 0.70 -0.63 1.94; H 1.07 -1.63 2.15; C -0.68 -0.25 1.97; H -1.54 -0.87 2.19; C -0.10 0.70 -2.06; H 0.01 1.78 -2.16; H 0.91 0.22 -1.93; H -1.04 0.27 -1.37; H -0.52 0.28 -2.99"}]}, {"whole_spin": "triplet", "tries": 240, "path": "The lowest found, which DFT didn't confirm whole, so it has no rate. A lower one may exist.", "stages": [{"no_saddle_in_DFT": "The potential has one between the reactants' complex and an intermediate with both the old and the new bonds. DFT converged no saddle from it.", "electronic_energy_of_the_potentials_saddle_over_the_free_reactants_kJ_mol": {"ωB97M-V": -5.1, "PW6B95-D3(BJ)": -3.9, "PBE0-D3(BJ)": 2.7, "r²SCAN-D4": 7.7, "range": "12.8 kJ/mol, of values near zero", "signs": "differ"}}, {"saddle_between": "an intermediate with both the old and the new bonds and the product, by descents in DFT", "imaginary_mode_cm-1": "774i", "enthalpy_over_the_free_reactants_at_298_K_kJ_mol": {"ωB97M-V": -63.4, "PW6B95-D3(BJ)": -58.2, "PBE0-D3(BJ)": -71.6, "r²SCAN-D4": -76.0, "range": "17.8 kJ/mol, 26% of their mean size", "signs": "agree"}, "of_which_zero_point_kJ_mol": -3.7, "entropy_at_298_K_J_mol_K": -138.0, "parting": ["C–H 1.46 Å, order 0.39"], "forming": ["Ir–C 2.16 Å, order 0.66", "Ir–H 1.62 Å, order 0.62"], "charge_on_the_first_reactants_atoms_e": -0.02, "spin_on_them": 1.81, "structure_Å": "Ir 0.00 0.00 0.00; C -2.54 2.33 1.35; H -2.77 1.55 0.61; H -2.56 1.87 2.35; H -3.34 3.09 1.32; C -1.18 2.96 1.04; H -0.97 3.76 1.78; H -1.21 3.45 0.06; C -0.04 1.98 1.06; C 0.18 0.92 2.00; H -0.47 0.66 2.84; C 1.45 0.31 1.71; H 1.91 -0.51 2.25; C 2.02 0.99 0.59; H 2.98 0.76 0.12; C 1.10 2.00 0.19; H 1.23 2.69 -0.65; C -0.34 -1.34 -1.65; H -1.41 -1.52 -1.80; H -0.19 0.11 -1.60; H 0.16 -1.33 -2.63; H 0.11 -2.18 -1.08"}], "lowest_complexes_found": [{"what": "an intermediate with both the old and the new bonds", "enthalpy_over_the_free_reactants_at_298_K_kJ_mol": {"ωB97M-V": -75.4, "PW6B95-D3(BJ)": -71.4, "PBE0-D3(BJ)": -78.3, "r²SCAN-D4": -76.8, "range": "6.9 kJ/mol, 9% of their mean size", "signs": "agree"}, "entropy_at_298_K_J_mol_K": -135.2, "parting": ["C–H 1.14 Å, order 0.84"], "forming": ["Ir–C 2.34 Å, order 0.29", "Ir–H 1.99 Å, order 0.18"], "other_bonds_between_the_two": ["Ir–H 2.00 Å, order 0.17"], "charge_on_the_first_reactants_atoms_e": -0.1, "spin_on_them": 1.85}]}], "rates": {"whole_spin": "singlet", "°C": [100, 200, 300, 400], "log10_rate_constant_cm3_per_molecule_and_s": {"ωB97M-V": [-9.3, -9.3, -9.7, -10.2], "PW6B95-D3(BJ)": [-9.3, -9.3, -9.6, -10.1], "PBE0-D3(BJ)": [-9.2, -9.2, -9.4, -9.8], "r²SCAN-D4": [-9.2, -9.2, -9.5, -9.9], "CCSD(T)": [-9.2, -9.2, -9.2, -9.2], "range": [0.1, 0.1, 0.5, 1.0]}, "ωB97M-V_log10_chance_per_collision": [0.0, -0.1, -0.6, -1.1], "ωB97M-V_limited_at_300_°C_by": "a saddle", "ωB97M-V_tunnelling_factor_at_the_highest_saddle": [1.0, 1.0, 1.0, 1.0]}, "doubts": ["A single product has to lose its energy in collisions, so at a reactor's low pressure the rate can be far lower, or the product may fall apart in another way.", "An open 5d shell has strong spin–orbit coupling, which is left out, and can move these energies by tens of kJ/mol.", "Some of these results are doubtful; see the notes after them."], "notes_on_the_results": {"doubts": ["The rate is the singlet path's, which the reactants in their lowest spins can reach only by a change of spin. That crossing wasn't calculated, and can make it far slower.", "Its highest saddle lies below the free reactants in electronic energy, where transition-state theory overstates the rate."]}, "run_times": ["search over shapes, conformers and spins, with the learned potential OrbMol-v2, 3 runs (5 to 22 atoms): 9 to 143 s each on 4 vCPUs (AMD EPYC, Intel Xeon).", "ωB97X-D3(BJ) relaxations and vibrations, and single points in four functionals, in PySCF, 2 runs (17 to 22 atoms): 2,420 to 2,548 s each on 16 vCPUs (AMD EPYC).", "ωB97X-D3(BJ) relaxations and vibrations, and single points in four functionals, in PySCF (5 atoms): 15 s on 4 vCPUs (AMD EPYC).", "search for a reaction's path, with the learned potential OrbMol-v2, 3 runs (22 atoms): 556 to 1,228 s each on 16 vCPUs (AMD EPYC, Intel Xeon).", "ωB97X-D3(BJ) single points along a path, in PySCF (22 atoms): 2,150 s on 8 vCPUs (AMD EPYC).", "ωB97X-D3(BJ) saddle search and vibrations, and single points in four functionals, in PySCF, 3 runs (22 atoms): 4,110 to 19,112 s each on 8 vCPUs (AMD EPYC, Intel Xeon).", "CCSD(T) in a triple-zeta basis, and MP2 in that and a quadruple-zeta one, in PySCF, 3 runs (17 to 22 atoms): 8,851 to 21,316 s each on 32 vCPUs (AMD EPYC).", "ωB97X-D3(BJ) relaxation of a complex, its vibrations, and single points in four functionals, in PySCF (22 atoms): 2,888 s on 8 vCPUs (AMD EPYC).", "CCSD(T) in a triple-zeta basis, and MP2 in that and a quadruple-zeta one, in PySCF (5 atoms): 7 s on 4 vCPUs (AMD EPYC)."]}